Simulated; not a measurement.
{"series": "Adsorption of BF3 on H-ended Si", "what_changes": "the face", "about": "These values are gathered from the members' own records, and the series may have further members that aren't given here. A pair of members is compared in the methods that have both. The methods disagree on it if two put it in opposite orders, each by more than any stated margin, and it's otherwise too close to tell if one is within that margin. Signs are counted likewise. A percentage is null where the mean size is within the margin. Agreement between methods doesn't show that they're right.", "quantities": [{"quantity": "adsorption energy, in eV", "methods_and_checks": ["Plane-wave PAW DFT, with one adsorbate in a periodic slab's cell. A learned potential proposed the poses, r²SCAN+rVV10 relaxed the best, and the other functionals took its lowest structure, which they relaxed again on metals and left as it was elsewhere, so another form may be lower in them. Each value is for the lowest structure found in which the adsorbate stays whole, counted from the clean slab and the free adsorbate, and is negative for binding. A member that reacted in every start, or in effect in its lowest structure, is missing. Reactions weren't searched for and no barrier was calculated, so a member with no remark on a lower product may be only metastable too. Members can also differ in their cell, as each one's coverage shows, and unlike surfaces in their slab's thickness and in how fully they're ended."], "members": [{"member": "Si(100)-(2×1), with one H on each dimer atom", "note": "0.8 per nm²; no bond to the surface; its class is unchecked against measurements", "r²SCAN+rVV10": -0.22, "rev-vdW-DF2": -0.17, "RPBE-D3": -0.13, "HSE06-D3": -0.19, "ωB97M-V": -0.23}, {"member": "Si(110), with one H on each top Si atom", "note": "0.8 per nm²; no bond to the surface; its class is unchecked against measurements", "r²SCAN+rVV10": -0.2, "rev-vdW-DF2": -0.16, "RPBE-D3": -0.13, "HSE06-D3": -0.17, "ωB97M-V": -0.19}, {"member": "Si(111), with one H on each top Si atom", "note": "0.9 per nm²; no bond to the surface; its class is unchecked against measurements", "r²SCAN+rVV10": -0.17, "rev-vdW-DF2": -0.14, "RPBE-D3": -0.12, "HSE06-D3": -0.16, "ωB97M-V": -0.17}], "agreement": {"margin": 0.05, "all methods": {"on_each_member's_sign": {"agree": 3, "disagree": 0}, "on_each_pair's_order": {"agree": 0, "disagree": 0, "too_close_to_tell": 3}}, "rev-vdW-DF2 against r²SCAN+rVV10": {"on_each_member's_sign": {"agree": 3, "disagree": 0}, "on_each_pair's_order": {"agree": 0, "disagree": 0, "too_close_to_tell": 3}, "mean_difference": 0.04, "mean_absolute_difference_as_percent_of_the_mean_size": 20.3, "mean_absolute_difference_in_changes_between_members_as_percent_of_their_mean_size": null}, "RPBE-D3 against r²SCAN+rVV10": {"on_each_member's_sign": {"agree": 3, "disagree": 0}, "on_each_pair's_order": {"agree": 0, "disagree": 0, "too_close_to_tell": 3}, "mean_difference": 0.07, "mean_absolute_difference_as_percent_of_the_mean_size": 35.6, "mean_absolute_difference_in_changes_between_members_as_percent_of_their_mean_size": null}, "HSE06-D3 against r²SCAN+rVV10": {"on_each_member's_sign": {"agree": 3, "disagree": 0}, "on_each_pair's_order": {"agree": 0, "disagree": 0, "too_close_to_tell": 3}, "mean_difference": 0.0233, "mean_absolute_difference_as_percent_of_the_mean_size": 11.9, "mean_absolute_difference_in_changes_between_members_as_percent_of_their_mean_size": null}, "ωB97M-V against r²SCAN+rVV10": {"on_each_member's_sign": {"agree": 3, "disagree": 0}, "on_each_pair's_order": {"agree": 0, "disagree": 0, "too_close_to_tell": 3}, "mean_difference": 0.0, "mean_absolute_difference_as_percent_of_the_mean_size": 3.4, "mean_absolute_difference_in_changes_between_members_as_percent_of_their_mean_size": null}}}]}